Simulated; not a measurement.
{"material": "P-4m2 InGaP₂(100) [zincblende (110)] on C2/m Ga₂O₃(100)", "family": "junctions of semiconductors and insulators", "design": {"substrate": "Ga2O3", "film": "InGaP2", "fit": 1}, "method": "One abrupt interface between two stoichiometric slabs in vacuum, at 0 K, with the film strained to the substrate. Indices are on the axes of each space group's standard setting. Each crystal was relaxed beforehand in r²SCAN+rVV10 in VASP. The learned potential PET-MAD ranked its faces and endings, and with D3 chose the arrangement, and but for magnetic metals and some other magnets set the film's thinning and inner displacements and each slab's far face, which DFT holds as they are. r²SCAN+rVV10 in our DFT code (PAW, 480 eV, dipole correction) relaxed up to 6 Å on each side of the interface, and the same atoms of each slab alone, for up to three pairs of endings. The values are those of the pair with the highest work of separation less the cost of its two cuts, which is the potential's less what the bare slabs gain in DFT. Band edges are those of the unstrained bulk crystals in HSE06, plus any spin–orbit shift from r²SCAN in VASP, lined up by the atoms' potentials in each slab's middle, and followed to the interface along any field there.", "check_against_measurements": {"summary": "The valence offsets were compared with published measurements on 103 pairs, whatever face was measured, and the conduction offsets on 40, many of them derived from measured gaps. They were 0.91 and 0.93 eV off (root mean square). Half of the valence offsets were within 0.38 eV, but 19 missed by over 1 eV, and the worst by 3.9 eV. Sorted afterwards, those with a face that is said to be made neutral by a partly filled plane, or with a warning of a field, did no better than predicting no change, and those with a gap of over 6 eV were about 1.2 eV off. The work and the dipole are unchecked. About a fifth of the library was added after this comparison: most of its magnets, ordered alloys and semimetals, every crystal of over 24 atoms, and those with Pr, Nd or a noble gas.", "properties": {"valence offset": {"bar": "missed, with a mean error in a change of 0.92 eV, against a bar of 0.35 and 1.76 for predicting no change", "least_change_taken_as_resolved": "0.95 eV"}, "conduction offset": {"bar": "missed, with a mean error in a change of 0.70 eV, against a bar of 0.35 and 1.42 for predicting no change", "least_change_taken_as_resolved": "0.95 eV"}}}, "known_limit": "Our DFT code often warns that a k-mesh, which is shifted off Γ, lacks the crystal's symmetry. For 107 bulk crystals with that warning, the HSE06 gaps were within 0.1 eV of VASP's. Its effect on the slabs is untested.", "warnings": ["Under this face, InGaP₂'s ordered cell has planes with unlike shares of In and Ga, where a random alloy's are alike. So its bare levels and the values belong to this ordering and ending, and needn't be the alloy's.", "InGaP₂ is a small ordered cell, which stands for a crystal whose mixed atoms are usually disordered. Its gap and band edges may differ from a random one's by a few tenths of an eV.", "Nothing tests how far the two crystals would react in time, or whether this interface could be grown. Other faces, endings or oxygen contents can give very different values."], "substrate": {"formula": "Ga2O3", "space_group": "C2/m", "lattice_lengths_A": [12.235, 3.04, 5.807], "face": "(100)", "cells_in_the_ending": 1, "outer_planes_before_relaxing": "GaO₂, Ga at 1.0 Å, O₂ at 2.1 Å", "on_the_relaxed_bare_face": "each element's outermost atom lies at a depth of 0.0 Å for O and 0.3 Å for Ga", "hse06_gap_eV": 4.17, "r2scan_rvv10_gap_without_spin_orbit_coupling_eV": 2.97, "spin_orbit_coupling_included": true, "bare_ionisation_energy_eV": 8.14, "bare_electron_affinity_eV": 3.97}, "film": {"formula": "InGaP2", "space_group": "P-4m2", "lattice_lengths_A": [3.985, 3.985, 5.709], "face": "(100)", "cells_in_the_ending": 1, "outer_planes_before_relaxing": "InP, GaP at 2.0 Å", "on_the_relaxed_bare_face": "each element's outermost atom lies at a depth of 0.0 Å for P, 0.6 Å for In and 2.1 Å for Ga", "note": "The lattice lengths are the unstrained crystal's, and the bare levels the strained film's.", "hse06_gap_eV": 1.78, "r2scan_rvv10_gap_without_spin_orbit_coupling_eV": 1.39, "spin_orbit_coupling_included": true, "bare_ionisation_energy_eV": 5.47, "bare_electron_affinity_eV": 3.69}, "fit": "3 cells of InGaP₂(100) on 4 of Ga₂O₃(100), with [001] along [001], in 70.6 Å² and 232 atoms; the film is strained by +1.7% and +1.7% in the plane and −0.9% along its normal", "values": {"valence_offset_eV": 2.57, "conduction_offset_eV": 0.18, "work_of_separation_J_per_m2": 0.57, "shortest_distance_across_A": 2.29, "interface_dipole_eV": -0.1, "alignment": "staggered (type II), with the lower conduction edge in Ga₂O₃ and the higher valence edge in InGaP₂"}, "standard_errors": {}, "definitions": {"valence_offset_eV": "The film's valence edge less the substrate's.", "conduction_offset_eV": "The film's conduction edge less the substrate's.", "work_of_separation_J_per_m2": "The energy to part the interface into two relaxed slabs, with the film still strained.", "shortest_distance_across_A": "The shortest distance between an atom of the substrate and one of the film.", "interface_dipole_eV": "How far joining raises the film's levels against the substrate's, from where a common vacuum level puts them."}, "search": ["the learned potential PET-MAD, with D3's dispersion, relaxed 32 placings of 2 pairs of endings, and has a work of separation of 0.57 J/m² for this one", "Ga₂O₃ ends, before relaxing and in one cell of its face, in GaO₂, Ga at 1.0 Å, O₂ at 2.1 Å", "InGaP₂ ends, before relaxing and in one cell of its face, in InP, GaP at 2.0 Å", "InGaP₂'s indices are on its ordered cell's axes, and its (100) is the (110) face of its parent zincblende"], "other_endings": ["in the same DFT with InGaP₂ ending in GaP, InP at 2.0 Å, which ranks 0.10 J/m² behind: valence offset +2.33 eV, conduction offset −0.06 eV, dipole −0.01 eV and work of separation 0.47 J/m², with a bare ionisation energy of 5.80 eV for InGaP₂ and Ga–O nearest across (its joined cell's furthest atom, of O, moved 0.59 Å)"], "bonding": "shortest distance across 2.29 Å (In–O, the film's atom first); contacts within 1.17 times their covalent radii and 0.7 Å of both atoms' shortest: In–O 4.2 per nm² at 2.29–2.38 Å, P–Ga 2.8 per nm² at 2.45 Å", "structure": {"cell_A": [[0.0, 5.807, 0.0], [-12.159, 0.0, 0.0], [0.0, 0.0, 60.48]], "symbols": "O O Ga Ga O O Ga Ga O O O O Ga Ga O O Ga Ga O O O O Ga Ga O O Ga Ga O O O O Ga Ga O O Ga Ga O O O O Ga Ga O O Ga Ga O O O O Ga Ga O O Ga Ga O O O O Ga Ga O O Ga Ga O O O O Ga Ga O O Ga Ga O O O O Ga Ga O O Ga Ga O O O O Ga Ga O O Ga Ga O O O O Ga Ga O O Ga Ga O O O O Ga Ga O O Ga Ga O O O O Ga Ga O O Ga Ga O O O O Ga Ga O O Ga Ga O O O O Ga Ga O O Ga Ga O O O O Ga Ga O O Ga Ga O O Ga P In P Ga P In P Ga P In P Ga P In P Ga P In P Ga P In P Ga P In P Ga P In P Ga P In P Ga P In P Ga P In P Ga P In P Ga P In P Ga P In P Ga P In P Ga P In P Ga P In P Ga P In P", "substrate_atoms": 160, "positions_from_the_learned_potential_A": [[-7.6, 1.22, 7.19], [-7.6, 4.52, 7.21], [-9.12, 5.78, 7.47], [-7.6, 2.87, 8.07], [-9.12, 2.85, 9.13], [-9.12, 5.8, 9.36], [-7.6, 5.77, 10.38], [-6.08, 2.96, 11.08], [-7.6, 4.15, 11.22], [-7.6, 1.57, 11.29], [-9.12, 2.75, 13.1], [-6.08, 0.14, 13.19], [-7.6, 1.35, 13.27], [-9.12, 4.34, 14.08], [-7.6, 4.3, 15.12], [-7.6, 1.48, 15.2], [-9.12, 1.44, 16.24], [-7.6, 4.43, 17.05], [-9.12, 5.64, 17.13], [-9.12, 3.03, 17.22], [-7.6, 4.21, 19.05], [-7.6, 1.6, 19.13], [-9.12, 2.81, 19.21], [-7.6, 5.8, 20.02], [-9.12, 5.76, 21.06], [-9.12, 2.94, 21.14], [-7.6, 2.9, 22.18], [-6.08, 0.08, 22.99], [-7.6, 1.29, 23.07], [-7.6, 4.49, 23.16], [-9.12, 5.68, 25.05], [-6.13, 3.06, 25.08], [-7.61, 4.28, 25.17], [-9.12, 1.44, 26.1], [-7.58, 1.38, 27.14], [-7.59, 4.41, 27.16], [-9.12, 4.37, 28.17], [-7.55, 1.59, 29.1], [-9.12, 2.77, 29.11], [-9.11, 0.06, 29.3], [-4.56, 1.22, 7.19], [-4.56, 4.52, 7.21], [-6.08, 5.78, 7.47], [-4.56, 2.87, 8.07], [-6.08, 2.85, 9.13], [-6.08, 5.8, 9.36], [-4.56, 5.77, 10.38], [-3.04, 2.96, 11.08], [-4.56, 4.15, 11.22], [-4.56, 1.57, 11.29], [-6.08, 2.75, 13.1], [-3.04, 0.14, 13.19], [-4.56, 1.35, 13.27], [-6.08, 4.34, 14.08], [-4.56, 4.3, 15.12], [-4.56, 1.48, 15.2], [-6.08, 1.44, 16.24], [-4.56, 4.43, 17.05], [-6.08, 5.64, 17.13], [-6.08, 3.03, 17.22], [-4.56, 4.21, 19.05], [-4.56, 1.6, 19.13], [-6.08, 2.81, 19.21], [-4.56, 5.8, 20.02], [-6.08, 5.76, 21.06], [-6.08, 2.94, 21.14], [-4.56, 2.9, 22.18], [-3.04, 0.08, 22.99], [-4.56, 1.29, 23.07], [-4.56, 4.49, 23.16], [-6.13, 5.67, 24.99], [-3.04, 3.07, 25.02], [-4.58, 4.25, 25.1], [-6.15, 1.45, 25.94], [-4.57, 1.43, 26.86], [-4.59, 4.41, 27.0], [-6.03, 4.37, 28.12], [-4.48, 1.53, 28.73], [-5.97, 2.74, 29.01], [-5.82, 0.06, 29.22], [-1.52, 1.22, 7.19], [-1.52, 4.52, 7.21], [-3.04, 5.78, 7.47], [-1.52, 2.87, 8.07], [-3.04, 2.85, 9.13], [-3.04, 5.8, 9.36], [-1.52, 5.77, 10.38], [-0.0, 2.96, 11.08], [-1.52, 4.15, 11.22], [-1.52, 1.57, 11.29], [-3.04, 2.75, 13.1], [-0.0, 0.14, 13.19], [-1.52, 1.35, 13.27], [-3.04, 4.34, 14.08], [-1.52, 4.3, 15.12], [-1.52, 1.48, 15.2], [-3.04, 1.44, 16.24], [-1.52, 4.43, 17.05], [-3.04, 5.64, 17.13], [-3.04, 3.03, 17.22], [-1.52, 4.21, 19.05], [-1.52, 1.6, 19.13], [-3.04, 2.81, 19.21], [-1.52, 5.8, 20.02], [-3.04, 5.76, 21.06], [-3.04, 2.94, 21.14], [-1.52, 2.9, 22.18], [-0.0, 0.08, 22.99], [-1.52, 1.29, 23.07], [-1.52, 4.49, 23.16], [-3.04, 5.65, 24.96], [-12.11, 3.06, 25.08], [-1.5, 4.25, 25.11], [-3.04, 1.45, 25.84], [-1.51, 1.43, 26.87], [-1.49, 4.41, 27.01], [-3.04, 4.43, 27.97], [-1.6, 1.53, 28.74], [-3.04, 2.82, 28.85], [-3.04, 0.22, 28.88], [-10.64, 1.22, 7.19], [-10.64, 4.52, 7.21], [-0.0, 5.78, 7.47], [-10.64, 2.87, 8.07], [-0.0, 2.85, 9.13], [-0.0, 5.8, 9.36], [-10.64, 5.77, 10.38], [-9.12, 2.96, 11.08], [-10.64, 4.15, 11.22], [-10.64, 1.57, 11.29], [-12.16, 2.75, 13.1], [-9.12, 0.14, 13.19], [-10.64, 1.35, 13.27], [-12.16, 4.34, 14.08], [-10.64, 4.3, 15.12], [-10.64, 1.48, 15.2], [-12.16, 1.44, 16.24], [-10.64, 4.43, 17.05], [-12.16, 5.64, 17.13], [-12.16, 3.03, 17.22], [-10.64, 4.21, 19.05], [-10.64, 1.6, 19.13], [-12.16, 2.81, 19.21], [-10.64, 5.8, 20.02], [-12.16, 5.76, 21.06], [-12.16, 2.94, 21.14], [-10.64, 2.9, 22.18], [-9.12, 0.08, 22.99], [-10.64, 1.29, 23.07], [-10.64, 4.49, 23.16], [-12.11, 5.67, 24.99], [-9.12, 3.05, 25.2], [-10.62, 4.28, 25.17], [-12.09, 1.45, 25.95], [-10.66, 1.39, 27.14], [-10.65, 4.41, 27.16], [-0.05, 4.38, 28.13], [-10.69, 1.6, 29.11], [-0.11, 2.75, 29.02], [-0.25, 0.07, 29.23], [-7.09, 3.02, 52.61], [-5.07, 4.07, 53.29], [-5.06, 5.56, 51.19], [-7.09, 1.29, 51.03], [-7.08, 2.68, 49.08], [-5.06, 4.0, 49.14], [-5.06, 5.57, 47.14], [-7.09, 1.31, 47.14], [-7.09, 2.66, 45.16], [-5.06, 3.98, 45.16], [-5.06, 5.57, 43.19], [-7.09, 1.31, 43.19], [-7.09, 2.66, 41.21], [-5.06, 3.98, 41.21], [-5.06, 5.57, 39.24], [-7.09, 1.31, 39.24], [-7.09, 2.66, 37.27], [-5.06, 3.98, 37.27], [-5.04, 5.54, 35.25], [-7.06, 1.3, 35.33], [-7.09, 2.68, 33.4], [-5.06, 3.94, 33.25], [-5.12, 5.72, 31.43], [-7.16, 1.32, 31.52], [-11.14, 3.02, 52.61], [-9.12, 4.07, 53.29], [-9.11, 5.56, 51.19], [-11.14, 1.29, 51.03], [-11.14, 2.68, 49.08], [-9.11, 4.0, 49.14], [-9.11, 5.57, 47.14], [-11.14, 1.31, 47.14], [-11.14, 2.66, 45.16], [-9.11, 3.98, 45.16], [-9.11, 5.57, 43.19], [-11.14, 1.31, 43.19], [-11.14, 2.66, 41.21], [-9.11, 3.98, 41.21], [-9.11, 5.57, 39.24], [-11.14, 1.31, 39.24], [-11.14, 2.66, 37.27], [-9.11, 3.98, 37.27], [-9.11, 5.59, 35.3], [-11.15, 1.3, 35.33], [-11.13, 2.68, 33.4], [-9.11, 3.94, 33.36], [-9.1, 5.62, 31.52], [-11.05, 1.32, 31.52], [-3.04, 3.02, 52.61], [-1.01, 4.07, 53.29], [-1.01, 5.56, 51.19], [-3.03, 1.29, 51.03], [-3.03, 2.68, 49.08], [-1.01, 4.0, 49.14], [-1.01, 5.57, 47.14], [-3.04, 1.31, 47.14], [-3.03, 2.66, 45.16], [-1.01, 3.98, 45.16], [-1.01, 5.57, 43.19], [-3.04, 1.31, 43.19], [-3.03, 2.66, 41.21], [-1.01, 3.98, 41.21], [-1.01, 5.57, 39.24], [-3.04, 1.31, 39.24], [-3.03, 2.66, 37.27], [-1.01, 3.98, 37.27], [-1.02, 5.55, 35.25], [-3.03, 1.32, 35.33], [-3.03, 2.61, 33.33], [-1.0, 3.93, 33.25], [-0.93, 5.72, 31.44], [-3.02, 1.28, 31.44]], "relaxed_positions_A": [[-7.6, 1.22, 7.19], [-7.6, 4.52, 7.21], [-9.12, 5.78, 7.47], [-7.6, 2.87, 8.07], [-9.12, 2.85, 9.13], [-9.12, 5.8, 9.36], [-7.6, 5.77, 10.38], [-6.08, 2.96, 11.08], [-7.6, 4.15, 11.22], [-7.6, 1.57, 11.29], [-9.12, 2.75, 13.1], [-6.08, 0.14, 13.19], [-7.6, 1.35, 13.27], [-9.12, 4.34, 14.08], [-7.6, 4.3, 15.12], [-7.6, 1.48, 15.2], [-9.12, 1.44, 16.24], [-7.6, 4.43, 17.05], [-9.12, 5.64, 17.13], [-9.12, 3.03, 17.22], [-7.6, 4.21, 19.05], [-7.6, 1.6, 19.13], [-9.12, 2.81, 19.21], [-7.6, 5.8, 20.02], [-9.12, 5.76, 21.06], [-9.12, 2.94, 21.14], [-7.6, 2.9, 22.18], [-6.08, 0.08, 22.99], [-7.6, 1.29, 23.07], [-7.6, 4.49, 23.16], [-9.12, 5.68, 25.04], [-6.13, 3.05, 25.06], [-7.61, 4.28, 25.19], [-9.12, 1.44, 26.11], [-7.58, 1.39, 27.13], [-7.59, 4.41, 27.15], [-9.12, 4.38, 28.18], [-7.55, 1.59, 29.12], [-9.12, 2.77, 29.09], [-9.11, 0.07, 29.29], [-4.56, 1.22, 7.19], [-4.56, 4.52, 7.21], [-6.08, 5.78, 7.47], [-4.56, 2.87, 8.07], [-6.08, 2.85, 9.13], [-6.08, 5.8, 9.36], [-4.56, 5.77, 10.38], [-3.04, 2.96, 11.08], [-4.56, 4.15, 11.22], [-4.56, 1.57, 11.29], [-6.08, 2.75, 13.1], [-3.04, 0.14, 13.19], [-4.56, 1.35, 13.27], [-6.08, 4.34, 14.08], [-4.56, 4.3, 15.12], [-4.56, 1.48, 15.2], [-6.08, 1.44, 16.24], [-4.56, 4.43, 17.05], [-6.08, 5.64, 17.13], [-6.08, 3.03, 17.22], [-4.56, 4.21, 19.05], [-4.56, 1.6, 19.13], [-6.08, 2.81, 19.21], [-4.56, 5.8, 20.02], [-6.08, 5.76, 21.06], [-6.08, 2.94, 21.14], [-4.56, 2.9, 22.18], [-3.04, 0.08, 22.99], [-4.56, 1.29, 23.07], [-4.56, 4.49, 23.16], [-6.12, 5.67, 24.98], [-3.04, 3.06, 25.0], [-4.58, 4.24, 25.11], [-6.15, 1.45, 25.95], [-4.57, 1.43, 26.85], [-4.59, 4.4, 26.99], [-6.03, 4.37, 28.12], [-4.49, 1.51, 28.73], [-5.97, 2.74, 28.99], [-5.82, 0.06, 29.21], [-1.52, 1.22, 7.19], [-1.52, 4.52, 7.21], [-3.04, 5.78, 7.47], [-1.52, 2.87, 8.07], [-3.04, 2.85, 9.13], [-3.04, 5.8, 9.36], [-1.52, 5.77, 10.38], [-0.0, 2.96, 11.08], [-1.52, 4.15, 11.22], [-1.52, 1.57, 11.29], [-3.04, 2.75, 13.1], [0.0, 0.14, 13.19], [-1.52, 1.35, 13.27], [-3.04, 4.34, 14.08], [-1.52, 4.3, 15.12], [-1.52, 1.48, 15.2], [-3.04, 1.44, 16.24], [-1.52, 4.43, 17.05], [-3.04, 5.64, 17.13], [-3.04, 3.03, 17.22], [-1.52, 4.21, 19.05], [-1.52, 1.6, 19.13], [-3.04, 2.81, 19.21], [-1.52, 5.8, 20.02], [-3.04, 5.76, 21.06], [-3.04, 2.94, 21.14], [-1.52, 2.9, 22.18], [0.0, 0.08, 22.99], [-1.52, 1.29, 23.07], [-1.52, 4.49, 23.16], [-3.04, 5.65, 24.95], [-12.11, 3.05, 25.06], [-1.5, 4.24, 25.11], [-3.04, 1.45, 25.84], [-1.51, 1.43, 26.86], [-1.49, 4.4, 26.99], [-3.04, 4.41, 27.97], [-1.59, 1.51, 28.74], [-3.04, 2.8, 28.83], [-3.04, 0.21, 28.85], [-10.64, 1.22, 7.19], [-10.64, 4.52, 7.21], [-0.0, 5.78, 7.47], [-10.64, 2.87, 8.07], [-0.0, 2.85, 9.13], [-0.0, 5.8, 9.36], [-10.64, 5.77, 10.38], [-9.12, 2.96, 11.08], [-10.64, 4.15, 11.22], [-10.64, 1.57, 11.29], [-12.16, 2.75, 13.1], [-9.12, 0.14, 13.19], [-10.64, 1.35, 13.27], [-12.16, 4.34, 14.08], [-10.64, 4.3, 15.12], [-10.64, 1.48, 15.2], [-12.16, 1.44, 16.24], [-10.64, 4.43, 17.05], [-12.16, 5.64, 17.13], [-12.16, 3.03, 17.22], [-10.64, 4.21, 19.05], [-10.64, 1.6, 19.13], [-12.16, 2.81, 19.21], [-10.64, 5.8, 20.02], [-12.16, 5.76, 21.06], [-12.16, 2.94, 21.14], [-10.64, 2.9, 22.18], [-9.12, 0.08, 22.99], [-10.64, 1.29, 23.07], [-10.64, 4.49, 23.16], [-12.11, 5.67, 24.98], [-9.12, 3.05, 25.18], [-10.62, 4.28, 25.19], [-12.09, 1.45, 25.95], [-10.66, 1.39, 27.13], [-10.65, 4.41, 27.15], [-0.05, 4.37, 28.13], [-10.69, 1.6, 29.12], [-0.11, 2.74, 28.99], [-0.26, 0.06, 29.21], [-7.09, 3.03, 52.64], [-5.06, 4.07, 53.31], [-5.06, 5.57, 51.22], [-7.08, 1.3, 51.06], [-7.08, 2.68, 49.1], [-5.05, 4.01, 49.16], [-5.06, 5.58, 47.16], [-7.08, 1.32, 47.16], [-7.08, 2.67, 45.19], [-5.06, 3.98, 45.19], [-5.06, 5.58, 43.21], [-7.08, 1.32, 43.21], [-7.08, 2.67, 41.24], [-5.06, 3.98, 41.24], [-5.06, 5.58, 39.27], [-7.08, 1.32, 39.27], [-7.08, 2.67, 37.29], [-5.06, 3.98, 37.29], [-5.04, 5.55, 35.28], [-7.06, 1.3, 35.35], [-7.09, 2.68, 33.42], [-5.06, 3.94, 33.26], [-5.11, 5.74, 31.47], [-7.17, 1.33, 31.53], [-11.14, 3.03, 52.64], [-9.11, 4.07, 53.31], [-9.11, 5.57, 51.22], [-11.14, 1.3, 51.06], [-11.13, 2.68, 49.1], [-9.11, 4.01, 49.16], [-9.11, 5.58, 47.16], [-11.14, 1.32, 47.16], [-11.14, 2.67, 45.19], [-9.11, 3.98, 45.19], [-9.11, 5.58, 43.21], [-11.14, 1.32, 43.21], [-11.14, 2.67, 41.24], [-9.11, 3.98, 41.24], [-9.11, 5.58, 39.27], [-11.14, 1.32, 39.27], [-11.14, 2.67, 37.29], [-9.11, 3.98, 37.29], [-9.11, 5.6, 35.32], [-11.16, 1.3, 35.35], [-11.13, 2.68, 33.42], [-9.11, 3.93, 33.38], [-9.11, 5.62, 31.56], [-11.06, 1.33, 31.53], [-3.03, 3.03, 52.64], [-1.01, 4.07, 53.31], [-1.0, 5.57, 51.22], [-3.03, 1.3, 51.06], [-3.03, 2.68, 49.1], [-1.0, 4.01, 49.16], [-1.0, 5.58, 47.16], [-3.03, 1.32, 47.16], [-3.03, 2.67, 45.19], [-1.0, 3.98, 45.19], [-1.0, 5.58, 43.21], [-3.03, 1.32, 43.21], [-3.03, 2.67, 41.24], [-1.0, 3.98, 41.24], [-1.0, 5.58, 39.27], [-3.03, 1.32, 39.27], [-3.03, 2.67, 37.29], [-1.0, 3.98, 37.29], [-1.02, 5.55, 35.28], [-3.03, 1.31, 35.35], [-3.03, 2.6, 33.36], [-1.0, 3.93, 33.27], [-0.95, 5.73, 31.47], [-3.03, 1.33, 31.43]], "largest_force_eV_per_A": 0.053}, "run_times": ["structure search with the learned potential PET-MAD and D3 (232 atoms): 418 s on 16 vCPUs (Intel Xeon).", "r²SCAN+rVV10 potentials and edges of a bulk crystal in our DFT code, 2 runs (4 to 10 atoms): 5 to 6 s each on 16 vCPUs (AMD EPYC).", "HSE06 band edges of a bulk crystal in our DFT code, 2 runs (4 to 10 atoms): 8 to 10 s each on 16 vCPUs (AMD EPYC).", "r²SCAN+rVV10 relaxation of a slab in our DFT code, 5 runs (72 to 232 atoms): 58 to 1,637 s each on 16 vCPUs (AMD EPYC).", "r²SCAN+rVV10 single point of a slab in our DFT code, 5 runs (72 to 232 atoms): 30 to 575 s each on 16 vCPUs (AMD EPYC, Intel Xeon)."]}